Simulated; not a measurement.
{"series": "Adsorption of Ta(NMe2)5 on monoclinic HfO₂(001)", "what_changes": "how the surface is ended", "about": "These values are gathered from the members' own records, and the series may have further members that aren't given here. A pair of members is compared in the methods that have both. The methods disagree on it if two put it in opposite orders, each by more than any stated margin, and it's otherwise too close to tell if one is within that margin. Signs are counted likewise. A percentage is null where the mean size is within the margin. Agreement between methods doesn't show that they're right.", "quantities": [{"quantity": "adsorption energy, in eV", "methods_and_checks": ["Plane-wave PAW DFT, with one adsorbate in a periodic slab's cell. A learned potential proposed the poses, r²SCAN+rVV10 relaxed the best, and the other functionals took its lowest structure, which they relaxed again on metals and left as it was elsewhere, so another form may be lower in them. Each value is for the lowest structure found in which the adsorbate stays whole, counted from the clean slab and the free adsorbate, and is negative for binding. A member that reacted in every start, or in effect in its lowest structure, is missing. Reactions weren't searched for and no barrier was calculated, so a member with no remark on a lower product may be only metastable too. Members can also differ in their cell, as each one's coverage shows, and unlike surfaces in their slab's thickness and in how fully they're ended."], "members": [{"member": "bare monoclinic HfO₂(001)", "note": "0.9 per nm²; N bonded to the surface's Hf at 2.17 Å, with 1 Ta–N bond much stretched; counted from another form of the clean slab, 0.36 eV below its first in r²SCAN+rVV10; the search also met a lower product of a reaction, at -3.04 eV in r²SCAN+rVV10; its class is unchecked against measurements; its own record has a doubt", "r²SCAN+rVV10": -2.67, "rev-vdW-DF2": -2.08, "RPBE-D3": -2.03, "HSE06-D3": -2.83, "ωB97M-V": -2.91}, {"member": "fluorinated monoclinic HfO₂(001), with 7.6 bridging F per nm²", "note": "0.9 per nm²; N bonded to the surface's Hf at 2.30 Å; counted from a metastable form of the clean slab; its class is unchecked against measurements", "r²SCAN+rVV10": -1.35, "rev-vdW-DF2": -0.91, "RPBE-D3": -1.02, "HSE06-D3": -1.42, "ωB97M-V": -1.55}, {"member": "aminated monoclinic HfO₂(001), with 3.8 bridging NH₂ and 3.8 bridging OH per nm²", "note": "0.9 per nm²; H partly bonded to the surface's Hf at 2.69 Å; counted from a metastable form of the clean slab; its class is unchecked against measurements", "r²SCAN+rVV10": -1.13, "rev-vdW-DF2": -0.88, "RPBE-D3": -1.16, "HSE06-D3": -1.34, "ωB97M-V": -1.28}, {"member": "hydroxylated monoclinic HfO₂(001), with 7.6 bridging OH per nm²", "note": "0.9 per nm²; H partly bonded to the surface's Hf at 2.57 Å; its class is unchecked against measurements", "r²SCAN+rVV10": -1.21, "rev-vdW-DF2": -0.91, "RPBE-D3": -1.17, "HSE06-D3": -1.39, "ωB97M-V": -1.34}], "agreement": {"margin": 0.05, "all methods": {"on_each_member's_sign": {"agree": 4, "disagree": 0}, "on_each_pair's_order": {"agree": 3, "disagree": 2, "too_close_to_tell": 1}}, "rev-vdW-DF2 against r²SCAN+rVV10": {"on_each_member's_sign": {"agree": 4, "disagree": 0}, "on_each_pair's_order": {"agree": 3, "disagree": 0, "too_close_to_tell": 3}, "mean_difference": 0.395, "mean_absolute_difference_as_percent_of_the_mean_size": 24.8, "mean_absolute_difference_in_changes_between_members_as_percent_of_their_mean_size": 24.4}, "RPBE-D3 against r²SCAN+rVV10": {"on_each_member's_sign": {"agree": 4, "disagree": 0}, "on_each_pair's_order": {"agree": 3, "disagree": 2, "too_close_to_tell": 1}, "mean_difference": 0.245, "mean_absolute_difference_as_percent_of_the_mean_size": 16.4, "mean_absolute_difference_in_changes_between_members_as_percent_of_their_mean_size": 48.3}, "HSE06-D3 against r²SCAN+rVV10": {"on_each_member's_sign": {"agree": 4, "disagree": 0}, "on_each_pair's_order": {"agree": 4, "disagree": 0, "too_close_to_tell": 2}, "mean_difference": -0.155, "mean_absolute_difference_as_percent_of_the_mean_size": 9.7, "mean_absolute_difference_in_changes_between_members_as_percent_of_their_mean_size": 9.2}, "ωB97M-V against r²SCAN+rVV10": {"on_each_member's_sign": {"agree": 4, "disagree": 0}, "on_each_pair's_order": {"agree": 6, "disagree": 0}, "mean_difference": -0.18, "mean_absolute_difference_as_percent_of_the_mean_size": 11.3, "mean_absolute_difference_in_changes_between_members_as_percent_of_their_mean_size": 8.0}}}]}